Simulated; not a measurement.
{"formula": "Ti5VSe10", "space_group": "P-1", "property": "orbital make-up of the electronic states", "method": {"name": "r²SCAN, with Löwdin's projections of the states", "program": "our DFT code", "known_error": "In our tests on 61 crystals, our DFT code and VASP agreed within 0.05 eV on a centre and 1 point on a share nine times in ten, but another choice of orbitals often changes a share by 10 to 60% of itself, and typically moves a centre by 0.1 eV, or by 0.3 for an early metal's d and 0.7 for a metal's p."}, "notes": ["Our DFT code projects the states on free atoms' orbitals, made orthogonal by Löwdin's method, and our own script averages over energy, so counts and shares are approximate.", "A shell's centre is the mean energy of the middle 80% of its filled states, over all its element's atoms, and its marks are the means around their 10% and 90% points. Its count includes its share of the bonds, so a formally empty shell has one too.", "Energies are from the Fermi level, and states are counted down to −17 eV. A shell may have gaps between its marks, so its centre is a mean and needn't be a level. Weight in a distant band can pull a mark far out, and the centre too.", "Densities of states are of both spins, and are converged to about 5%, except beside narrow peaks and in dips. Those at the Fermi level are averaged over about 0.1 eV, so beside a steep edge they take in its tail.", "The rest of the states lies in shells that aren't named, such as most elements' outer s, or in no orbital, as between the atoms. Most metals' empty p shells aren't projected on, so their neighbours' counts and shares take in part of that weight.", "These states are calculated without spin–orbit coupling, which would split Se 4p.", "The remaining notes are on the crystal's structure and ground state.", "Without a U, r²SCAN can turn an insulating sulfide or selenide with moments into a metal, as r²SCAN did GaV₄S₈ in our tests, though most such metals had no gap in HSE06 either.", "r²SCAN can give a metal moments that are too large, or that the real one lacks, and can choose the wrong order."], "caution": "The crystal's structure or ground state is in some doubt; see the notes after the results.", "values": {"filled_shells": {"Ti 3d": {"electrons_per_atom": 2.7, "centre_eV": -2.99, "lower_mark_eV": null, "upper_mark_eV": -0.5}, "V 3d": {"electrons_per_atom": 3.8, "centre_eV": -1.89, "lower_mark_eV": -4.8, "upper_mark_eV": -0.6}, "Se 4p": {"electrons_per_atom": 4.5, "centre_eV": -3.48, "lower_mark_eV": -5.3, "upper_mark_eV": -1.7}}, "states_at_the_fermi_level_per_eV_per_atom": 0.32, "mean_states_per_eV_per_atom_in_ranges_from_the_fermi_level": {"−1.5 to 0 eV": 0.32, "−0.3 to 0 eV": 0.34, "0 to 0.3 eV": 0.61, "0 to 1.5 eV": 1.03}, "shares_at_the_fermi_level_percent": {"Ti 3d": 77, "Se 4p": 13, "V 3d": 6, "the rest": 4}, "states_at_the_fermi_level_per_eV_per_atom_of_its_element": {"Ti 3d": 0.79, "V 3d": 0.32, "Se 4p": 0.064}}, "structure": {"cell": {"a": 6.226, "b": 7.136, "c": 8.703, "alpha": 107.51, "beta": 110.47, "gamma": 90.36}, "sites": [["Ti", "1a", 0, 0, 0], ["Ti", "2i", 0.1817, 0.39, 0.3916], ["Ti", "2i", 0.4068, 0.7978, 0.7897], ["V", "1e", 0.5, 0.5, 0], ["Se", "2i", 0.0868, 0.7482, 0.5001], ["Se", "2i", 0.1213, 0.6517, 0.902], ["Se", "2i", 0.2862, 0.148, 0.8997], ["Se", "2i", 0.3119, 0.0518, 0.3014], ["Se", "2i", 0.4834, 0.5486, 0.304]], "relaxed_in": "r²SCAN", "starting_structure": "a guess, made by putting other elements into another crystal's structure, and relaxing or resizing it with learned potentials"}, "ground_state": {"method": "r²SCAN", "program": "our DFT code", "energy_above_hull_meV_per_atom": 2, "magnetic_order": "antiferromagnetic", "kind_of_order_is_decided_in_this_method": false}, "notes_on_the_results": {"notes": ["Part of Ti 3d lies far down, among the s bands, which pull its lower mark down to −7.1 eV, so that isn't given as a value.", "Within 1.5 eV of the Fermi level the density of states, per eV and atom and averaged over about 0.1 eV, is highest (1.61) at +1.20 eV. Within 1.5 eV of the Fermi level it is lowest (0.11) at −0.45 eV.", "The remaining notes are on the crystal's structure and ground state.", "The magnetic order is undecided, since the lowest states are too close to rank with confidence."]}, "run_times": {"this_property": ["Our DFT code, r²SCAN single point with density of states (32 atoms, 90 k-points, 550-point k-mesh for the density of states, spin-polarised): 10 min on 16 vCPUs (AMD EPYC)."]}}